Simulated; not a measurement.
{"material": "F-43m CdS(110) on P6₃/mmc K₃Sb(0001)", "family": "junctions of semiconductors and insulators", "design": {"substrate": "K3Sb", "film": "CdS F-43m", "fit": 1}, "method": "One abrupt interface between two stoichiometric slabs in vacuum, at 0 K, with the film strained to the substrate. Indices are on the axes of each space group's standard setting. Each crystal was relaxed beforehand in r²SCAN+rVV10 in VASP. The learned potential PET-MAD ranked its faces and endings, and with D3 chose the arrangement, and but for magnetic metals and some other magnets set the film's thinning and inner displacements and each slab's far face, which DFT holds as they are. r²SCAN+rVV10 in our DFT code (PAW, 480 eV, dipole correction) relaxed up to 6 Å on each side of the interface, and the same atoms of each slab alone, for up to three pairs of endings. The values are those of the pair with the highest work of separation less the cost of its two cuts, which is the potential's less what the bare slabs gain in DFT. Band edges are those of the unstrained bulk crystals in HSE06, plus any spin–orbit shift from r²SCAN in VASP, lined up by the atoms' potentials in each slab's middle, and followed to the interface along any field there.", "check_against_measurements": {"summary": "The valence offsets were compared with published measurements on 103 pairs, whatever face was measured, and the conduction offsets on 40, many of them derived from measured gaps. They were 0.91 and 0.93 eV off (root mean square). Half of the valence offsets were within 0.38 eV, but 19 missed by over 1 eV, and the worst by 3.9 eV. Sorted afterwards, those with a face that is said to be made neutral by a partly filled plane, or with a warning of a field, did no better than predicting no change, and those with a gap of over 6 eV were about 1.2 eV off. The work and the dipole are unchecked. About a fifth of the library was added after this comparison: most of its magnets, ordered alloys and semimetals, every crystal of over 24 atoms, and those with Pr, Nd or a noble gas.", "properties": {"valence offset": {"bar": "missed, with a mean error in a change of 0.92 eV, against a bar of 0.35 and 1.76 for predicting no change", "least_change_taken_as_resolved": "0.95 eV"}, "conduction offset": {"bar": "missed, with a mean error in a change of 0.70 eV, against a bar of 0.35 and 1.42 for predicting no change", "least_change_taken_as_resolved": "0.95 eV"}}}, "known_limit": "Our DFT code often warns that a k-mesh, which is shifted off Γ, lacks the crystal's symmetry. For 107 bulk crystals with that warning, the HSE06 gaps were within 0.1 eV of VASP's. Its effect on the slabs is untested.", "warnings": ["Nothing tests how far the two crystals would react in time, or whether this interface could be grown. Other faces, endings or oxygen contents can give very different values."], "caution": "Some of these results are doubtful; see the notes after them.", "substrate": {"formula": "K3Sb", "space_group": "P6_3/mmc", "lattice_lengths_A": [6.03, 6.03, 10.693], "face": "(0001)", "cells_in_the_ending": 1, "outer_planes_before_relaxing": "K, KSb at 1.8 Å", "on_the_relaxed_bare_face": "each element's outermost atom lies at a depth of 0.0 Å for K and 1.7 Å for Sb", "hse06_gap_eV": 0.87, "r2scan_rvv10_gap_without_spin_orbit_coupling_eV": 0.79, "spin_orbit_coupling_included": true, "bare_ionisation_energy_eV": 2.59, "bare_electron_affinity_eV": 1.72}, "film": {"formula": "CdS", "space_group": "F-43m", "lattice_lengths_A": [5.862, 5.862, 5.862], "face": "(110)", "cells_in_the_ending": 1, "outer_planes_before_relaxing": "CdS, CdS at 2.1 Å", "on_the_relaxed_bare_face": "each element's outermost atom lies at a depth of 0.0 Å for S and 0.6 Å for Cd", "note": "The lattice lengths are the unstrained crystal's, and the bare levels the strained film's.", "hse06_gap_eV": 2.11, "r2scan_rvv10_gap_without_spin_orbit_coupling_eV": 1.5, "spin_orbit_coupling_included": true, "bare_ionisation_energy_eV": 6.7, "bare_electron_affinity_eV": 4.59}, "fit": "5 cells of CdS(110) on 4 of K₃Sb(0001), with [001] along [11-20], in 126.0 Å² and 190 atoms; the film is strained by +2.9% and +0.8% in the plane and −2.1% along its normal", "values": {"valence_offset_eV": -2.08, "conduction_offset_eV": -0.84, "work_of_separation_J_per_m2": 0.61, "shortest_distance_across_A": 2.78, "interface_dipole_eV": 2.03, "alignment": "staggered (type II), with the lower conduction edge in CdS and the higher valence edge in K₃Sb"}, "standard_errors": {"valence_offset_eV": 0.2, "conduction_offset_eV": 0.2, "interface_dipole_eV": 0.2}, "definitions": {"valence_offset_eV": "The film's valence edge less the substrate's.", "conduction_offset_eV": "The film's conduction edge less the substrate's.", "work_of_separation_J_per_m2": "The energy to part the interface into two relaxed slabs, with the film still strained.", "shortest_distance_across_A": "The shortest distance between an atom of the substrate and one of the film.", "interface_dipole_eV": "How far joining raises the film's levels against the substrate's, from where a common vacuum level puts them.", "standard_errors": "Rough allowances for tied endings, a field in a slab, charge in r²SCAN's bands or a semimetal's gap on the k-mesh. They aren't statistical, and leave out the method's own error."}, "search": ["the learned potential PET-MAD, with D3's dispersion, relaxed 32 placings, and has a work of separation of 0.73 J/m² for this one", "K₃Sb ends, before relaxing and in one cell of its face, in K, KSb at 1.8 Å", "CdS ends, before relaxing and in one cell of its face, in CdS, CdS at 2.1 Å"], "other_endings": [], "bonding": "shortest distance across 2.78 Å (Cd–Sb, the film's atom first); contacts within 1.17 times their covalent radii and 0.7 Å of both atoms' shortest: Cd–Sb 1.6 per nm² at 2.78–2.83 Å, S–K 9.5 per nm² at 3.02–3.38 Å, Cd–K 8.7 per nm² at 3.33–3.89 Å", "structure": {"cell_A": [[6.03, 0.0, 0.0], [0.0, 20.889, 0.0], [0.0, 0.0, 60.48]], "symbols": "K K Sb K K K Sb K K K Sb K K K Sb K K K Sb K K K Sb K K K Sb K K K Sb K K K Sb K K K Sb K K K Sb K K K Sb K K K Sb K K K Sb K K K Sb K K K Sb K K K Sb K K K Sb K K K Sb K K K Sb K Cd S Cd S Cd S Cd S Cd S Cd S Cd S Cd S Cd S Cd S Cd S Cd S Cd S Cd S Cd S Cd S Cd S Cd S Cd S Cd S Cd S Cd S Cd S Cd S Cd S Cd S Cd S Cd S Cd S Cd S Cd S Cd S Cd S Cd S Cd S Cd S Cd S Cd S Cd S Cd S Cd S Cd S Cd S Cd S Cd S Cd S Cd S Cd S Cd S Cd S Cd S Cd S Cd S Cd S Cd S", "substrate_atoms": 80, "positions_from_the_learned_potential_A": [[0.0, 3.48, 6.67], [0.0, 20.89, 8.46], [3.02, 1.75, 8.4], [6.02, 3.48, 10.24], [3.02, 1.74, 12.01], [0.0, 0.0, 13.8], [6.03, 3.48, 13.8], [3.02, 1.74, 15.59], [6.03, 3.48, 17.36], [0.0, 0.0, 19.15], [3.02, 1.74, 19.15], [6.03, 3.48, 20.93], [3.02, 1.74, 22.71], [0.0, 0.0, 24.49], [6.03, 3.48, 24.49], [3.02, 1.74, 26.28], [5.96, 3.47, 28.38], [0.06, 0.3, 30.39], [3.04, 1.63, 29.46], [3.37, 2.11, 32.61], [3.02, 8.7, 6.67], [3.02, 5.22, 8.46], [0.01, 6.97, 8.4], [3.01, 8.7, 10.24], [6.03, 6.96, 12.01], [3.02, 5.22, 13.8], [3.02, 8.7, 13.8], [6.03, 6.96, 15.59], [3.02, 8.7, 17.36], [3.02, 5.22, 19.15], [6.03, 6.96, 19.15], [3.02, 8.7, 20.93], [6.03, 6.96, 22.71], [3.02, 5.22, 24.49], [3.02, 8.7, 24.49], [6.03, 6.96, 26.28], [3.1, 8.7, 28.31], [2.77, 5.08, 30.54], [5.77, 6.88, 29.92], [3.94, 9.12, 32.18], [0.0, 13.93, 6.67], [0.0, 10.44, 8.46], [3.02, 12.19, 8.4], [6.02, 13.92, 10.24], [3.02, 12.19, 12.01], [0.0, 10.44, 13.8], [6.03, 13.93, 13.8], [3.02, 12.19, 15.59], [6.03, 13.93, 17.36], [0.0, 10.44, 19.15], [3.02, 12.19, 19.15], [6.03, 13.93, 20.93], [3.02, 12.19, 22.71], [0.0, 10.44, 24.49], [6.03, 13.93, 24.49], [3.02, 12.19, 26.28], [0.07, 13.8, 28.38], [0.55, 10.47, 30.47], [3.41, 12.05, 29.62], [4.33, 13.4, 32.51], [3.02, 19.15, 6.67], [3.02, 15.66, 8.46], [0.01, 17.41, 8.4], [3.01, 19.14, 10.24], [6.03, 17.41, 12.01], [3.02, 15.67, 13.8], [3.02, 19.15, 13.8], [6.03, 17.41, 15.59], [3.02, 19.15, 17.36], [3.02, 15.67, 19.15], [6.03, 17.41, 19.15], [3.02, 19.15, 20.93], [6.03, 17.41, 22.71], [3.02, 15.67, 24.49], [3.02, 19.15, 24.49], [6.03, 17.41, 26.28], [3.01, 19.29, 28.12], [2.63, 15.64, 30.45], [5.71, 17.65, 30.1], [2.91, 19.19, 31.64], [0.26, 14.61, 53.17], [1.4, 16.7, 53.81], [2.87, 16.7, 51.78], [4.33, 14.61, 51.62], [5.89, 14.59, 49.59], [1.32, 16.68, 49.68], [2.83, 16.67, 47.62], [4.3, 14.58, 47.62], [5.84, 14.58, 45.59], [1.28, 16.67, 45.59], [2.83, 16.67, 43.56], [4.3, 14.58, 43.56], [5.84, 14.58, 41.54], [1.28, 16.67, 41.54], [2.83, 16.67, 39.51], [4.3, 14.58, 39.51], [5.94, 14.6, 37.66], [1.33, 16.71, 37.44], [3.09, 16.91, 35.62], [4.42, 14.67, 35.55], [0.59, 14.92, 34.44], [1.88, 16.69, 33.42], [0.26, 18.79, 53.17], [1.4, 20.88, 53.81], [2.87, 20.87, 51.78], [4.33, 18.78, 51.62], [5.89, 18.77, 49.59], [1.32, 20.86, 49.68], [2.83, 20.85, 47.62], [4.3, 18.76, 47.62], [5.84, 18.76, 45.59], [1.28, 20.85, 45.59], [2.83, 20.85, 43.56], [4.3, 18.76, 43.56], [5.84, 18.76, 41.54], [1.28, 20.85, 41.54], [2.83, 20.85, 39.51], [4.3, 18.76, 39.51], [5.84, 18.82, 37.47], [1.33, 20.86, 37.45], [2.86, 20.73, 35.43], [4.59, 18.86, 35.2], [5.93, 18.3, 32.86], [1.2, 20.88, 33.48], [0.26, 2.08, 53.17], [1.4, 4.17, 53.81], [2.87, 4.16, 51.78], [4.33, 2.07, 51.62], [5.89, 2.06, 49.59], [1.32, 4.15, 49.68], [2.83, 4.14, 47.62], [4.3, 2.05, 47.62], [5.84, 2.05, 45.59], [1.28, 4.14, 45.59], [2.83, 4.14, 43.56], [4.3, 2.05, 43.56], [5.84, 2.05, 41.54], [1.28, 4.14, 41.54], [2.83, 4.14, 39.51], [4.3, 2.05, 39.51], [5.9, 2.07, 37.6], [1.29, 4.19, 37.46], [2.86, 4.39, 35.47], [4.21, 2.11, 35.59], [0.31, 2.16, 34.3], [1.34, 4.22, 33.41], [0.26, 6.26, 53.17], [1.4, 8.34, 53.81], [2.87, 8.34, 51.78], [4.33, 6.25, 51.62], [5.89, 6.24, 49.59], [1.32, 8.33, 49.68], [2.83, 8.31, 47.62], [4.3, 6.22, 47.62], [5.84, 6.22, 45.59], [1.28, 8.31, 45.59], [2.83, 8.31, 43.56], [4.3, 6.22, 43.56], [5.84, 6.22, 41.54], [1.28, 8.31, 41.54], [2.83, 8.31, 39.51], [4.3, 6.22, 39.51], [5.73, 6.22, 37.39], [1.28, 8.28, 37.47], [2.76, 8.13, 35.45], [4.46, 6.31, 35.14], [6.01, 6.3, 32.64], [1.27, 8.53, 33.42], [0.26, 10.43, 53.17], [1.4, 12.52, 53.81], [2.87, 12.52, 51.78], [4.33, 10.43, 51.62], [5.89, 10.42, 49.59], [1.32, 12.5, 49.68], [2.83, 12.49, 47.62], [4.3, 10.4, 47.62], [5.84, 10.4, 45.59], [1.28, 12.49, 45.59], [2.83, 12.49, 43.56], [4.3, 10.4, 43.56], [5.84, 10.4, 41.54], [1.28, 12.49, 41.54], [2.83, 12.49, 39.51], [4.3, 10.4, 39.51], [5.83, 10.33, 37.57], [1.27, 12.46, 37.49], [2.97, 12.56, 35.64], [4.26, 10.41, 35.46], [0.44, 10.62, 34.36], [1.41, 12.71, 33.51]], "relaxed_positions_A": [[0.0, 3.48, 6.67], [0.0, 20.89, 8.46], [3.02, 1.75, 8.4], [6.02, 3.48, 10.24], [3.02, 1.74, 12.01], [0.0, 0.0, 13.8], [6.03, 3.48, 13.8], [3.02, 1.74, 15.59], [6.03, 3.48, 17.36], [0.0, 0.0, 19.15], [3.02, 1.74, 19.15], [6.03, 3.48, 20.93], [3.02, 1.74, 22.71], [0.0, 0.0, 24.49], [6.03, 3.48, 24.49], [3.02, 1.74, 26.28], [5.97, 3.47, 28.33], [0.08, 0.3, 30.36], [3.07, 1.62, 29.46], [3.38, 2.12, 32.62], [3.02, 8.7, 6.67], [3.02, 5.22, 8.46], [0.01, 6.97, 8.4], [3.01, 8.7, 10.24], [6.03, 6.96, 12.01], [3.02, 5.22, 13.8], [3.02, 8.7, 13.8], [6.03, 6.96, 15.59], [3.02, 8.7, 17.36], [3.02, 5.22, 19.15], [6.03, 6.96, 19.15], [3.02, 8.7, 20.93], [6.03, 6.96, 22.71], [3.02, 5.22, 24.49], [3.02, 8.7, 24.49], [6.03, 6.96, 26.28], [3.1, 8.69, 28.24], [2.74, 5.06, 30.52], [5.73, 6.88, 29.93], [3.91, 9.14, 32.11], [0.0, 13.93, 6.67], [0.0, 10.44, 8.46], [3.02, 12.19, 8.4], [6.02, 13.92, 10.24], [3.02, 12.19, 12.01], [0.0, 10.44, 13.8], [6.03, 13.93, 13.8], [3.02, 12.19, 15.59], [6.03, 13.93, 17.36], [0.0, 10.44, 19.15], [3.02, 12.19, 19.15], [6.03, 13.93, 20.93], [3.02, 12.19, 22.71], [0.0, 10.44, 24.49], [6.03, 13.93, 24.49], [3.02, 12.19, 26.28], [0.08, 13.76, 28.29], [0.55, 10.46, 30.47], [3.44, 12.02, 29.62], [4.33, 13.45, 32.5], [3.02, 19.15, 6.67], [3.02, 15.66, 8.46], [0.01, 17.41, 8.4], [3.01, 19.14, 10.24], [6.03, 17.41, 12.01], [3.02, 15.67, 13.8], [3.02, 19.15, 13.8], [6.03, 17.41, 15.59], [3.02, 19.15, 17.36], [3.02, 15.67, 19.15], [6.03, 17.41, 19.15], [3.02, 19.15, 20.93], [6.03, 17.41, 22.71], [3.02, 15.67, 24.49], [3.02, 19.15, 24.49], [6.03, 17.41, 26.28], [3.02, 19.28, 28.07], [2.6, 15.62, 30.43], [5.67, 17.64, 30.14], [2.9, 19.22, 31.6], [0.27, 14.63, 53.21], [1.42, 16.71, 53.85], [2.88, 16.71, 51.82], [4.34, 14.62, 51.66], [5.9, 14.61, 49.62], [1.34, 16.7, 49.71], [2.84, 16.68, 47.66], [4.31, 14.6, 47.66], [5.86, 14.59, 45.63], [1.3, 16.68, 45.63], [2.84, 16.68, 43.6], [4.31, 14.6, 43.6], [5.86, 14.59, 41.57], [1.3, 16.68, 41.57], [2.84, 16.68, 39.54], [4.31, 14.6, 39.54], [5.95, 14.61, 37.67], [1.35, 16.73, 37.47], [3.09, 16.91, 35.61], [4.43, 14.67, 35.57], [0.6, 14.9, 34.42], [1.88, 16.68, 33.41], [0.27, 18.8, 53.21], [1.42, 20.89, 53.85], [2.88, 20.89, 51.82], [4.34, 18.8, 51.66], [5.9, 18.79, 49.62], [1.34, 20.88, 49.71], [2.84, 20.86, 47.66], [4.31, 18.77, 47.66], [5.86, 18.77, 45.63], [1.3, 20.86, 45.63], [2.84, 20.86, 43.6], [4.31, 18.77, 43.6], [5.86, 18.77, 41.57], [1.3, 20.86, 41.57], [2.84, 20.86, 39.54], [4.31, 18.77, 39.54], [5.85, 18.82, 37.48], [1.34, 20.87, 37.49], [2.86, 20.72, 35.44], [4.6, 18.86, 35.23], [5.94, 18.31, 32.88], [1.2, 20.87, 33.5], [0.27, 2.09, 53.21], [1.42, 4.18, 53.85], [2.88, 4.18, 51.82], [4.34, 2.09, 51.66], [5.9, 2.07, 49.62], [1.34, 4.16, 49.71], [2.84, 4.15, 47.66], [4.31, 2.06, 47.66], [5.86, 2.06, 45.63], [1.3, 4.15, 45.63], [2.84, 4.15, 43.6], [4.31, 2.06, 43.6], [5.86, 2.06, 41.57], [1.3, 4.15, 41.57], [2.84, 4.15, 39.54], [4.31, 2.06, 39.54], [5.9, 2.08, 37.6], [1.3, 4.2, 37.5], [2.86, 4.39, 35.48], [4.22, 2.11, 35.61], [0.31, 2.15, 34.29], [1.34, 4.22, 33.44], [0.27, 6.27, 53.21], [1.42, 8.36, 53.85], [2.88, 8.36, 51.82], [4.34, 6.27, 51.66], [5.9, 6.25, 49.62], [1.34, 8.34, 49.71], [2.84, 8.33, 47.66], [4.31, 6.24, 47.66], [5.86, 6.24, 45.63], [1.3, 8.33, 45.63], [2.84, 8.33, 43.6], [4.31, 6.24, 43.6], [5.86, 6.24, 41.57], [1.3, 8.33, 41.57], [2.84, 8.33, 39.54], [4.31, 6.24, 39.54], [5.75, 6.23, 37.4], [1.3, 8.28, 37.51], [2.77, 8.15, 35.44], [4.47, 6.31, 35.17], [5.99, 6.29, 32.63], [1.27, 8.51, 33.43], [0.27, 10.45, 53.21], [1.42, 12.54, 53.85], [2.88, 12.53, 51.82], [4.34, 10.44, 51.66], [5.9, 10.43, 49.62], [1.34, 12.52, 49.71], [2.84, 12.51, 47.66], [4.31, 10.42, 47.66], [5.86, 10.42, 45.63], [1.3, 12.51, 45.63], [2.84, 12.51, 43.6], [4.31, 10.42, 43.6], [5.86, 10.42, 41.57], [1.3, 12.51, 41.57], [2.84, 12.51, 39.54], [4.31, 10.42, 39.54], [5.84, 10.33, 37.57], [1.28, 12.47, 37.53], [2.95, 12.56, 35.64], [4.25, 10.4, 35.49], [0.43, 10.6, 34.35], [1.43, 12.7, 33.52]], "largest_force_eV_per_A": 0.03}, "notes_on_the_results": {"warnings": ["In r²SCAN's narrower gaps the two crystals' bands overlap, so charge that passes between them may make the offsets too small.", "The joined cell has rearranged, moving an atom of K in K₃Sb by 3.1 Å and an atom of Cd in CdS by 1.3 Å, and another search could end elsewhere."]}, "run_times": ["structure search with the learned potential PET-MAD and D3 (190 atoms): 337 s on 16 vCPUs (Intel Xeon).", "r²SCAN+rVV10 potentials and edges of a bulk crystal in our DFT code, 2 runs (2 to 8 atoms): 6 to 13 s each on 16 vCPUs (AMD EPYC, Intel Xeon).", "HSE06 band edges of a bulk crystal in our DFT code, 2 runs (2 to 8 atoms): 7 to 23 s each on 16 vCPUs (Intel Xeon).", "r²SCAN+rVV10 relaxation of a slab in our DFT code (190 atoms): 1,125 s on 60 vCPUs (Intel Xeon).", "r²SCAN+rVV10 single point of a slab in our DFT code (190 atoms): 1,049 s on 60 vCPUs (Intel Xeon).", "r²SCAN+rVV10 relaxation of a slab in our DFT code, 2 runs (80 to 110 atoms): 54 to 328 s each on 16 vCPUs (AMD EPYC, Intel Xeon).", "r²SCAN+rVV10 single point of a slab in our DFT code, 2 runs (80 to 110 atoms): 45 to 155 s each on 16 vCPUs (AMD EPYC, Intel Xeon)."]}